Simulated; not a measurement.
{"film": "amorphous Ga–Zn oxide (Ga:Zn = 2:1)", "defect": "one added F", "method": "Plane-wave PAW DFT in our DFT code, at the one k-point (¼, ¼, ¼) and at the film's own fixed lattice. r²SCAN found the structures, with the middle of a smooth cutoff at 330 eV in the searches and then at 540 eV. HSE06, DD-PBE0 and HISS are single points at those structures, at 510 eV. DD-PBE0 has 1/ε∞ = 0.313 of exact exchange, by the film's calculated ε∞, and HISS is a double range-separated hybrid. An even number of electrons was relaxed without spin, and then tested for a lower magnetic state in r²SCAN, but not in the hybrids. \"HSE06, relaxed\" is no single point, but has each structure converged again in HSE06. At each charge DFT relaxed starting structures about the site. Where a first round of those gave a form of the wanted sort, with an even number of electrons, a learned potential proposed more. The lowest form of that sort was taken, which needn't be the lowest in the cell. Where hops were searched, it then settled, step by step, into any lower minimum that it reaches with its charge kept, either over less than 0.2 eV or, if that minimum is no hop away, by a way no higher than its lowest hop. The film wasn't annealed about it. Only the ion F⁻ was searched, between the film's atoms or in the place of an O that it pushes out. The first starts lay within about 3.5 Å of the chosen O, and were followed wherever they relaxed to. A hop moves the defect by over 1.5 Å, or changes which anions are bonded to each other. It keeps its charge all the way, and in r²SCAN has a barrier back of at least 0.15 eV. Ways on which the charge leaves for a band weren't aimed at, and don't count. A move of under 2.5 Å counts only if the ion both loses a metal and gains one. Changing places with an O was hardly searched. A hop may only cross the void that it's in, and leaving that can take several times as much, so the lowest doesn't show how mobile it is. A hop's barrier is r²SCAN's highest saddle over the start, with no zero-point energy or correction for images. Where it has several, those within 0.1 eV of that one were tested too, and some lower ones, as where its prefactor is large. Its rate adds the waiting time over any of them that lengthens the wait by a quarter or more in some method. An untested one may still be the slowest. A rate is along that one way, and counts no time in any minimum but the start. A hop's end may fall further. A single hop may be undone, so these aren't the activation energies of diffusion. Rates are from harmonic transition-state theory with quantum modes and no thermal expansion, times Skodje and Truhlar's tunnelling factor for a parabolic barrier. A prefactor is one saddle's rate divided by exp(−barrier/kT), so it includes the zero-point energy, which the barrier leaves out. Every method's rate has r²SCAN's prefactor, in which any other mode within 15 cm⁻¹ of zero counts as 15. A hop is a site's lowest of its sort in r²SCAN, even where the defect would sooner ionise. A site has no value where none of that sort was converged, and may have none where its search suggests a lower one, so those that have one needn't be typical. Nor has it one in a method in which the hop is shallow, with a filled level at its start or a counted saddle over the conduction edge or within 0.3 eV of it. Of a site's hops that end with the same sort of bonds among anions, only the lowest counts, and none does where a lower way was left unjoined. Two sites that lead to one form and hop count once. Each quantity is over the sites that have it in all the methods shown, if there are at least four, and a method that lacks over a fifth of its sites isn't shown. Any groups are by the metals about the defect's anion at the start.", "film's_making": "The film is modelled by 8 cubic, periodic and stoichiometric cells of 168 atoms, with no surface and no hydrogen of their own. A learned potential cooled each from a melt, at 10 K/ps from 1,900 to 700 K, at no pressure. r²SCAN relaxed the cells to zero pressure, though a cube keeps a shear stress of about 1 GPa, and aged them: it put a vacancy (neutral, and +2) or a proton at each O, or a hydride beside each metal atom, relaxed, undid that and relaxed again, and kept any form that was over 0.04 eV lower with no O–O or metal–metal bond. A wider search can still find lower ones. A sputtered or ALD film isn't made so, and its structure may differ.", "known_errors": {"hops": "At 14 sites of seven such defects in two compositions, r²SCAN's search was repeated with about twice the starts and paths. Two, of F and Cl in an O's place, found lower starts and hadn't ended. Of the others' 14 lowest barriers, eight stayed within 0.05 eV, and six fell, by 3 to 23%, so a lower hop is often missed. Converged again in cells four times as large, in r²SCAN at the lower cutoff, 13 barriers moved by 0.06 eV (root mean square; 4% of their mean), and one of them by about 20%. Another, which moves 26 atoms, didn't converge there. At the same structures, 94 r²SCAN barriers, none of them O₂'s, differed in VASP by 0.05 eV (root mean square; 4% of their mean), and the oxide ion's by 9%. Against the RPA at the same structures, 131 barriers of F, Cl, N₂ and the oxide ion differed by 8% in r²SCAN, 4% in HSE06, 5% in DD-PBE0 and 14% in HISS (root mean squares, over their mean of 1.3 eV). These defects' prefactors weren't tested, and nor was the harmonic approximation."}, "lab_check": {"hops": "We know of no measured barrier or rate that is surely this defect's, so these values are unchecked."}, "density_g/cm³": 5.08, "sites": "16 in 8 cells, each an O that was chosen at random, apart from its cell's others", "of_which_are_in_a_lower_form_of_their_cell,_to_which_the_defect_led,_and_needn't_be_typical": 1, "sites_at_which_a_hop_was_found,_by_charge": {"−1": 16}, "the barrier of the lowest hop found at charge −1 (F moves to another place), in eV": {"sites": 16, "mean": {"r²SCAN": 0.7, "HSE06": 0.72, "DD-PBE0": 0.73, "HISS": 0.76, "HSE06, relaxed": 0.72}, "standard_deviation": {"r²SCAN": 0.32, "HSE06": 0.35, "DD-PBE0": 0.37, "HISS": 0.42, "HSE06, relaxed": 0.35}, "least": {"r²SCAN": 0.2, "HSE06": 0.17, "HISS": 0.01, "HSE06, relaxed": 0.17}, "most": {"r²SCAN": 1.36, "HSE06": 1.49, "DD-PBE0": 1.56, "HISS": 1.72, "HSE06, relaxed": 1.49}, "HSE06's_mean_by_the_metals": {"Ga2": "0.67 at 5 sites", "GaZn": "0.70 at 6 sites"}}, "log10 of the rate per second of the lowest hop found at charge −1 (F moves to another place), at 100 °C": {"sites": 16, "mean": {"r²SCAN": 3.0, "HSE06": 2.8, "DD-PBE0": 2.5, "HISS": 2.2, "HSE06, relaxed": 2.7}, "standard_deviation": {"r²SCAN": 4.2, "HSE06": 4.6, "DD-PBE0": 4.7, "HISS": 5.2, "HSE06, relaxed": 4.5}}, "log10 of the rate per second of the lowest hop found at charge −1 (F moves to another place), at 250 °C": {"sites": 16, "mean": {"r²SCAN": 5.7, "HSE06": 5.5, "DD-PBE0": 5.4, "HISS": 5.1, "HSE06, relaxed": 5.5}, "standard_deviation": {"r²SCAN": 3.0, "HSE06": 3.3, "DD-PBE0": 3.4, "HISS": 3.7, "HSE06, relaxed": 3.3}}, "log10 of the rate per second of the lowest hop found at charge −1 (F moves to another place), at 400 °C": {"sites": 16, "mean": {"r²SCAN": 7.2, "HSE06": 7.1, "DD-PBE0": 6.9, "HISS": 6.8, "HSE06, relaxed": 7.1}, "standard_deviation": {"r²SCAN": 2.4, "HSE06": 2.6, "DD-PBE0": 2.6, "HISS": 2.9, "HSE06, relaxed": 2.6}}}